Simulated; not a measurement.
{"reaction": "Mo(N(CH3)2)4 + HOSiH2OSiH2OH → Mo(OSiH2OSiH2OH)(N(CH3)2)3 + HN(CH3)2", "site": "HOSiH2OSiH2OH stands for a pair of neighbouring silanols. The surface is silica.", "what": "Exchange. It was sought as a relay, in which the first OH binds to the molecule's centre and gives its H to the second OH, which gives its own to the ligand.", "about": "In area-selective deposition, unwanted growth often starts at a few sites or flaws of the surface that should stay bare. This is one first reaction at such a site, of a precursor, a fragment of one, an inhibitor, a co-reactant or a by-product. The second reactant is a small molecule that stands for one site of a surface, and its other groups only cap the bonds that would go on into the solid. It's free in the gas, so it lacks the solid's stiffness, crowding and neighbouring sites, and a cap that bends round and binds can set a value or a trend. Each molecule is taken as a monomer, though some dimerise, as many of Al's do. The entropies and rates are those of two free molecules, so they don't give a chance of sticking to a surface. The reaction was listed by rule, so the same pair may react faster in another way, and its molecules may never have been made. A complex may be held by a cap, and needn't be the lowest. Formulas show which atoms were joined at the start, and no multiple bonds.", "method": {"program": "PySCF 2.15.1, in Gaussian basis sets with density fitting. Elements beyond Kr have scalar-relativistic core potentials, and lighter ones no relativity.", "search": "The learned potential OrbMol-v2 searched each molecule's shapes, conformers and spins. It sought the path from random guesses with the bonds half made, and by drawing the free molecules together, and followed each saddle down on both sides. Isomers of one complex are taken to interconvert freely.", "structures": "The lowest few forms of each molecule and the lowest path's saddles were relaxed in ωB97X-D3(BJ), in def2-TZVP with def2-SVP on C and H. So were that path's intermediates, and the reactants' complex and the deepest one where the potential binds them by over 34 kJ/mol, in one whole spin. That functional also gave the harmonic vibrations (by finite differences), the dipoles, the Mayer bond orders and the Hirshfeld charges, whose free atoms are spherical, spin-restricted Hartree–Fock ones.", "energies": "Single points on those structures in def2-TZVPD, with no counterpoise correction. ωB97M-V is the main method, and each molecule has the spin that is lowest in it. Open shells are unrestricted, and so is a singlet saddle, pair's complex or molecule with a partly filled d shell, where ωB97X-D3(BJ) finds that lower. Those states were tested for stability only in that functional, from which the others start. The d⁰ molecules of Cr, Ru and Os were tested too, unless a doubt says otherwise, but are taken as open shells only where all four functionals prefer that by 8 kJ/mol or more, since exact exchange favours it. Other singlet molecules are restricted and untested. r²SCAN has no exact exchange, and usually puts barriers too low. Spin–orbit coupling is left out, but for the levels of free O, OH and halogen atoms, which are from separate first-order PBE0 runs in our DFT code.", "thermal_terms": "Ideal gases at 1 bar, of rigid rotors with unscaled harmonic vibrations, each in one conformer. The entropy of modes under about 100 cm⁻¹ is damped by Grimme's formula. All the methods share these terms."}, "known_errors": ["Against measurements on small molecules, ωB97M-V missed three of our five marks. Its reaction enthalpies are off by 7 kJ/mol on average (8%) in 27 cases with no transition metal, which passed, and by 20 (24%) in 14 with one, which missed. Its 16 rates of abstraction are off threefold on average, which passed. Its 12 other rates are off twentyfold, and their changes between like cases by 106%, which missed. The worst are its only two of transition metals: Ti(NMe2)4 with NH3 is ten million times too slow, for no known reason, and Fe(CO)4 with H2, which changes spin, 20,000 times too fast. Its 20 activation energies are off by 7 kJ/mol (42%), which missed. In that order CCSD(T), which lacks that Ti case, is off by 6%, 16%, elevenfold, eightfold and 21%. Four more cases have no calculated rate. Nearly all the rates are of silanes and germanes, and none is of Mo, W, Ru, Rh or Ir, nor of an exchange between centres, a silylation, an addition to an oxo or a transfer of O.", "In 47 random cases with a rate, most of them small, a separate search from other random starts gave one over ten times higher in 1 (2%), by 300,000 times, and over ten times lower in 2.", "DFT refines only the potential's lowest saddle for a stage, unless that fails. ", "No site's model was checked against a measurement on a surface. So a small difference between two sites may be chance."], "molecules": {"Mo(N(CH3)2)4": {"spin": "singlet", "reacting_bonds": ["Mo–N 1.93 Å, order 0.96"], "charges_e": ["Mo +0.64"], "dipole_D": 0.0, "symmetry_number": 4}, "HOSiH2OSiH2OH": {"spin": "singlet", "reacting_bonds": ["H–O 0.97 Å, order 0.93", "H–O 0.96 Å, order 0.94"], "dipole_D": 2.44, "symmetry_number": 1}, "Mo(OSiH2OSiH2OH)(N(CH3)2)3": {"spin": "singlet", "other_spins_over_it_kJ_mol": {"triplet": {"ωB97M-V": 21.9, "PW6B95-D3(BJ)": 21.0, "PBE0-D3(BJ)": 25.2, "r²SCAN-D4": 17.2}}, "reacting_bonds": ["Mo–O 1.92 Å, order 0.76", "H–O 0.99 Å, order 0.87"], "charges_e": ["Mo +0.69"], "dipole_D": 4.57, "symmetry_number": 1}, "HN(CH3)2": {"spin": "singlet", "reacting_bonds": ["H–N 1.01 Å, order 0.98"], "dipole_D": 1.07, "symmetry_number": 1}}, "reaction_enthalpy_at_298_K_kJ_mol": {"ωB97M-V": -58.4, "PW6B95-D3(BJ)": -58.4, "PBE0-D3(BJ)": -55.8, "r²SCAN-D4": -57.3, "range": "2.6 kJ/mol, 5% of their mean size", "signs": "agree"}, "of_which_zero_point_kJ_mol": 9.2, "reaction_entropy_at_298_K_J_mol_K": -23.5, "ωB97M-V_reaction_free_energy_at_1_bar_kJ_mol": {"100 °C": -49.8, "200 °C": -47.5, "300 °C": -45.1, "400 °C": -42.6}, "paths": [{"whole_spin": "singlet", "tries": 284, "path": "The lowest found, which DFT didn't confirm whole, so it has no rate. A lower one may exist.", "stages": [{"no_saddle_in_DFT": "The potential has one between the reactants' complex and the products' complex. Its run crashed, or ran out of time or memory."}], "lowest_complexes_found": [{"what": "the products' complex", "enthalpy_over_the_free_reactants_at_298_K_kJ_mol": {"ωB97M-V": -101.2, "PW6B95-D3(BJ)": -99.5, "PBE0-D3(BJ)": -85.6, "r²SCAN-D4": -89.6, "range": "15.6 kJ/mol, 17% of their mean size", "signs": "agree"}, "entropy_at_298_K_J_mol_K": -233.0, "parting": ["Mo–N 2.46 Å, order 0.27", "H–O 3.10 Å, order 0.00", "H–O 3.13 Å, order 0.00"], "forming": ["Mo–O 1.93 Å, order 0.70", "H–N 1.01 Å, order 0.94", "H–O 0.99 Å, order 0.85"], "charge_on_the_first_reactants_atoms_e": 0.31}, {"what": "the reactants' complex", "enthalpy_over_the_free_reactants_at_298_K_kJ_mol": {"ωB97M-V": -58.2, "PW6B95-D3(BJ)": -55.6, "PBE0-D3(BJ)": -65.1, "r²SCAN-D4": -63.5, "range": "9.5 kJ/mol, 16% of their mean size", "signs": "agree"}, "entropy_at_298_K_J_mol_K": -199.1, "parting": ["Mo–N 1.97 Å, order 0.79", "H–O 0.99 Å, order 0.86", "H–O 0.99 Å, order 0.86"], "forming": ["Mo–O 3.76 Å, order 0.03", "H–N 1.79 Å, order 0.07", "H–O 3.91 Å, order 0.00"], "charge_on_the_first_reactants_atoms_e": 0.25}]}], "doubts": ["Only paths on which the neighbouring OH passes the proton on were sought here, and the direct one may be lower."], "run_times": ["search over shapes, conformers and spins, with the learned potential OrbMol-v2, 2 runs (37 to 38 atoms): 236 to 253 s each on 16 vCPUs (AMD EPYC, Intel Xeon).", "ωB97X-D3(BJ) relaxations and vibrations, and single points in four functionals, in PySCF (37 atoms): 9,004 s on 16 vCPUs (AMD EPYC).", "search over shapes, conformers and spins, with the learned potential OrbMol-v2, 2 runs (10 to 11 atoms): 25 to 36 s each on 4 vCPUs (AMD EPYC, Intel Xeon).", "ωB97X-D3(BJ) relaxations and vibrations, and single points in four functionals, in PySCF (11 atoms): 267 s on 8 vCPUs (AMD EPYC).", "ωB97X-D3(BJ) relaxations and vibrations, and single points in four functionals, in PySCF (38 atoms): 10,235 s on 32 vCPUs (Intel Xeon).", "ωB97X-D3(BJ) relaxations and vibrations, and single points in four functionals, in PySCF (10 atoms): 95 s on 4 vCPUs (AMD EPYC).", "search for a reaction's path, with the learned potential OrbMol-v2 (48 atoms): 5,279 s on 16 vCPUs (AMD EPYC).", "a saddle search in PySCF, with no result as it passed its time limit: 60,004 s on 32 vCPUs (AMD EPYC).", "a saddle search in PySCF, with no result as it passed its time limit: 60,004 s on 60 vCPUs (AMD EPYC).", "ωB97X-D3(BJ) relaxation of a complex, its vibrations, and single points in four functionals, in PySCF, 2 runs (48 atoms): 19,892 to 25,427 s each on 32 vCPUs (AMD EPYC).", "search for a reaction's path, with the learned potential OrbMol-v2 (48 atoms): 5,857 s on 32 vCPUs (AMD EPYC)."]}